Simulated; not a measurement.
{"subject": "Segregation of F to the Σ9 (221)[1-10] symmetric tilt boundary of Mo (bcc)", "series": ["Guests at the Σ9 (221)[1-10] symmetric tilt boundary of Mo (bcc), in which the guest changes", "F at the grain boundaries of Mo (bcc), in which the boundary changes", "F at the Σ9 (221)[1-10] symmetric tilt boundary of bcc metals, in which the host changes"], "method": "Plane-wave PAW r²SCAN, at a cutoff of 570 eV, with no spin–orbit coupling, zero-point energy or entropy. The periodic cell has 144 sites and one guest for every 0.89 nm² of the boundary, 9.5 Å from its images. Its size is fixed, and its second boundary, whose atoms are held, is 12.9 Å away. The learned potential PET-MAD proposed forms at the boundary from 78 starts. r²SCAN relaxed 7 of those forms, mostly the likeliest to be lowest. The perfect crystal, in a cell of 128 sites, was searched likewise. The starts had the guest both on sites and in holes, and an atom that it replaces goes to the perfect crystal. A guest beside a vacancy wasn't tried, and a large one may lie lower there. Relaxations ran to 0.015 eV/Å, looser than the program's default, on 4 k-points with a Gaussian smearing of 0.25 eV. Each energy is a single point on 26 k-points, at a smearing of 0.15 eV, with a search for lower electronic states, extrapolated to no smearing. In those the program solves a few k-points and interpolates to the rest, which isn't its default, and the search's trials take a coarser mesh. The other cells' meshes are about as dense. The other methods are such single points on r²SCAN's lowest structures, scaled to their own volume of Mo: PBEsol (510 eV, lengths × 0.9932) and RPBE (510 eV, lengths × 1.008). Neighbours are an element's atoms up to 1.25 times as far as its nearest. A segregation energy is a form's energy less that of the guest's lowest form in the perfect crystal, so a negative one means that the boundary binds it. Whether the guest would dissolve or precipitate isn't tested.", "known_errors": "In our tests on 14 cases in metals, twice the area moved the lowest segregation energy by 0.04 eV on average (6% of the mean size, and at most 0.20 eV), and the change in the work of separation by 0.05 eV on average (5% of the mean size, and at most 0.39 eV). Harder searches on other potentials found a form over 0.05 eV lower, in the bulk or at the boundary, in none of 40 random cases, and on the faces in 1 of 40.", "lab_check": "This sort missed its lab check, of segregation energies in metals. Differences between guests' enthalpies in one metal were off by 0.43 eV, or 139% of their measured size. The median of three of our higher-energy boundaries stood for a polycrystal. Ours is the lowest site's energy at 0 K, while a measurement is made hot, and averages over many sites.", "clean_boundary": {"method": "r²SCAN", "crystal": "bcc", "sigma": 9, "disorientation_deg": 38.94, "energy_J_m2": 2.258, "excess_volume_A": 0.25, "work_of_separation_J_m2": 4.32, "roomiest_hole_radius_A": 2.11, "roomiest_hole_radius_in_the_bulk_A": 1.76, "repeat_in_coincidence_cells": 1, "found_by": "A search of 2,427 trials on interatomic potentials, ranked by the learned PET-MAD, varied the grains' slide, the boundary's number of atoms and its repeat, at the crystal's composition. r²SCAN relaxed the lowest candidates, and this is the lowest of those that ended soundly, or the simplest that ties with it. Another form lies within 3% of its energy."}, "in_the_perfect_crystal": [{"form": "in place of Mo", "r²SCAN": {"site_without_the_guest": {"neighbours": "14 Mo at a mean 2.91 Å", "Voronoi_volume_A3": 15.6}, "guest_off_that_site_A": 1.08, "guest_to_neighbours_A": {"Mo": [2.16, 2.32, 2.32, 2.33, 2.33]}, "guest_Voronoi_volume_A3": 14.8, "largest_move_of_the_host_A": 0.09, "guest_Bader_charge_e": -0.79}}, {"form": "interstitial", "r²SCAN": {"nearest_site_of_the_clean_cell_A": 1.76, "guest_to_neighbours_A": {"Mo": [2.03, 2.03, 2.03, 2.03]}, "guest_Voronoi_volume_A3": 11.0, "largest_move_of_the_host_A": 0.28, "guest_Bader_charge_e": -0.82, "above_the_lowest_eV": 0.34}}], "at_the_boundary": [{"form": "interstitial, 1.7 Å from the plane", "such_places_per_nm2": 3.36, "r²SCAN": {"nearest_site_of_the_clean_cell_A": 1.19, "guest_to_neighbours_A": {"Mo": [2.19, 2.2, 2.26, 2.31, 2.32]}, "guest_Voronoi_volume_A3": 13.7, "largest_move_of_the_host_A": 1.2, "guest_Bader_charge_e": -0.81, "segregation_energy_eV": -2.94}}, {"form": "in place of Mo, 0.3 Å from the plane (the tightest site)", "such_places_per_nm2": 3.36, "r²SCAN": {"site_without_the_guest": {"neighbours": "10 Mo at a mean 2.74 Å", "Voronoi_volume_A3": 14.9}, "guest_off_that_site_A": 1.27, "guest_to_neighbours_A": {"Mo": [2.18, 2.19, 2.36, 2.36, 2.44]}, "guest_Voronoi_volume_A3": 15.0, "largest_move_of_the_host_A": 0.33, "guest_Bader_charge_e": -0.82, "segregation_energy_eV": -2.84}}, {"form": "interstitial, 0.6 Å from the plane", "such_places_per_nm2": 3.36, "r²SCAN": {"nearest_site_of_the_clean_cell_A": 1.8, "guest_to_neighbours_A": {"Mo": [2.17, 2.17, 2.23, 2.31, 2.32]}, "guest_Voronoi_volume_A3": 13.7, "largest_move_of_the_host_A": 0.38, "guest_Bader_charge_e": -0.81, "segregation_energy_eV": -2.82}}, {"form": "in place of Mo, 1.8 Å from the plane", "such_places_per_nm2": 3.36, "r²SCAN": {"site_without_the_guest": {"neighbours": "7 Mo at a mean 2.68 Å", "Voronoi_volume_A3": 16.2}, "guest_off_that_site_A": 0.84, "guest_to_neighbours_A": {"Mo": [2.25, 2.26, 2.28, 2.28, 2.52]}, "guest_Voronoi_volume_A3": 14.9, "largest_move_of_the_host_A": 0.5, "guest_Bader_charge_e": -0.82, "segregation_energy_eV": -2.75}}, {"form": "interstitial, 0.7 Å from the plane", "such_places_per_nm2": 6.72, "r²SCAN": {"nearest_site_of_the_clean_cell_A": 1.96, "guest_to_neighbours_A": {"Mo": [2.2, 2.23, 2.24, 2.28, 2.48, 2.53]}, "guest_Voronoi_volume_A3": 12.8, "largest_move_of_the_host_A": 0.29, "guest_Bader_charge_e": -0.83, "segregation_energy_eV": -2.48}}, {"form": "interstitial, 1.9 Å from the plane", "such_places_per_nm2": 6.72, "r²SCAN": {"nearest_site_of_the_clean_cell_A": 1.21, "guest_to_neighbours_A": {"Mo": [2.22, 2.27, 2.27, 2.28, 2.44, 2.65]}, "guest_Voronoi_volume_A3": 13.3, "largest_move_of_the_host_A": 1.2, "guest_Bader_charge_e": -0.83, "segregation_energy_eV": -2.41}}, {"form": "in place of Mo, 0.6 Å from the plane (the roomiest site)", "such_places_per_nm2": 3.36, "r²SCAN": {"site_without_the_guest": {"neighbours": "13 Mo at a mean 3.01 Å", "Voronoi_volume_A3": 18.6}, "guest_off_that_site_A": 1.03, "guest_to_neighbours_A": {"Mo": [2.15, 2.17, 2.22]}, "guest_Voronoi_volume_A3": 18.4, "largest_move_of_the_host_A": 0.18, "guest_Bader_charge_e": -0.76, "segregation_energy_eV": -1.58}}], "lowest_form": {"segregation_energy_eV": {"r²SCAN": -2.94, "PBEsol": -2.8, "RPBE": -2.63}, "agreement": "The methods agree on the sign. In r²SCAN, PBEsol and RPBE the boundary binds the guest. They span 0.31 eV, or 11% of the largest."}, "cohesion": {"method": "The cell is parted at the weakest cut that was found for the clean boundary (others may be as weak) by 13 Å of vacuum, with a dipole correction, and relaxed. The change in the work of separation is the guest's energy on the faces less that in its lowest form at the boundary (Rice and Wang's measure), so a positive one strengthens it and a negative one embrittles it. This is ideal brittle parting, with no plasticity, and it matters only as far as the guest gathers there. r²SCAN relaxed 4 of the potential's forms on the faces.", "lab_check": "This sort passed its lab check, of the sign of a guest's effect on cohesion in metals. Most of those measurements are loose, and the size of the change is unchecked.", "with_the_guest_in_its_lowest_form_on_or_just_under_either_face": {"form": "1.4 Å beyond the outermost plane of a face, with one Mo site left empty 3.3 Å away", "r²SCAN": {"site_without_the_guest": {"neighbours": "6 Mo at a mean 2.74 Å"}, "guest_off_that_site_A": 3.33, "guest_to_neighbours_A": {"Mo": [2.1, 2.11]}, "largest_move_of_the_host_A": 0.11, "guest_Bader_charge_e": -0.73, "change_in_work_function_eV": 0.3, "segregation_energy_eV": -5.88}, "change_in_work_of_separation_eV_per_guest": {"r²SCAN": -2.94, "PBEsol": -3.05, "RPBE": -3.15}, "at_this_coverage": {"r²SCAN": {"J_m2": -0.53, "percent_of_the_clean_work": -12.2}}, "agreement": "The methods agree on the sign. In r²SCAN, PBEsol and RPBE it lowers the work of separation of the boundary. They span 0.21 eV, or 7% of the largest."}, "with_the_guest_left_where_that_cut_finds_it": {"form": "added, 0.9 Å beyond the outermost plane of a face", "r²SCAN": {"guest_to_neighbours_A": {"Mo": [2.03, 2.2]}, "largest_move_of_the_host_A": 0.11, "guest_Bader_charge_e": -0.73, "change_in_work_function_eV": 0.11, "segregation_energy_eV": -5.4}, "change_in_work_of_separation_eV_per_guest": {"r²SCAN": -2.46, "PBEsol": -2.57, "RPBE": -2.66}, "at_this_coverage": {"r²SCAN": {"J_m2": -0.44, "percent_of_the_clean_work": -10.2}}, "agreement": "The methods agree on the sign. In r²SCAN, PBEsol and RPBE it lowers the work of this parting, which isn't the easiest. They span 0.20 eV, or 8% of the largest."}}, "structure": {"about": "The lowest form at the boundary, relaxed in r²SCAN, in Å, from the guest outwards. The boundary is normal to z.", "cell": [[6.684, 6.684, 0.0], [-6.684, 6.684, 0.0], [0.0, 0.0, 25.712]], "atoms": "F 0.00 0.00 0.00; Mo 0.00 2.06 0.73; Mo 0.00 -1.15 -1.88; Mo 0.00 -0.32 2.23; Mo 2.28 0.33 0.18; Mo -2.28 0.34 0.17; Mo -2.26 -1.80 1.65; Mo 2.26 -1.80 1.65; Mo 2.24 0.26 -2.46; Mo -2.24 0.26 -2.46; Mo 0.00 1.79 -2.85; Mo 0.00 -3.19 1.21; Mo 2.24 -2.56 -1.14; Mo -2.25 -2.56 -1.14; Mo 2.20 2.62 -1.13; Mo -2.20 2.63 -1.13; Mo 2.24 1.19 2.74; Mo -2.24 1.19 2.74; Mo 0.00 -4.07 -1.09; Mo 0.00 2.70 3.25; Mo 2.21 3.47 1.20; Mo -2.21 3.47 1.20; Mo 0.00 4.17 -1.12; Mo 0.00 -0.44 -4.43; Mo 0.00 -2.49 3.76; Mo 4.43 -1.00 -0.65; Mo -4.43 -1.00 -0.65; Mo 0.00 -3.37 -3.45; Mo 0.00 0.47 4.81; Mo 4.44 1.89 0.62; Mo -4.44 1.89 0.61; Mo 2.25 -1.94 -3.90; Mo -2.26 -1.94 -3.90; Mo 2.24 -1.01 4.29; Mo -2.24 -1.01 4.29; Mo 4.47 -0.28 2.17; Mo -4.47 -0.28 2.17; Mo 0.00 4.96 1.63; Mo 2.24 3.34 -3.46; Mo -2.24 3.34 -3.46; Mo 2.23 1.04 -4.95; Mo -2.23 1.04 -4.95; Mo 4.46 1.72 -2.80; Mo -4.46 1.72 -2.80; Mo 2.23 -3.99 3.23; Mo -2.24 -3.99 3.24; Mo 0.00 2.51 -5.47; Mo 2.22 4.19 3.76; Mo -2.22 4.19 3.76; Mo 0.00 -5.46 2.71; Mo 2.23 1.97 5.34; Mo -2.23 1.97 5.34; Mo 0.00 4.76 -3.89; Mo 4.45 -0.45 -4.39; Mo -4.46 -0.45 -4.39; Mo 0.00 -6.31 0.14; Mo 0.00 -2.68 -5.99; Mo 4.46 0.48 4.80; Mo -4.47 0.48 4.80; Mo 0.00 -1.74 6.37; Mo 0.00 3.46 5.87; Mo 0.00 -6.46 -2.46; Mo 2.22 -1.20 -6.52; Mo -2.23 -1.20 -6.52; Mo 0.00 0.29 -7.04; Mo 2.23 -3.23 5.86; Mo -2.23 -3.23 5.86; Mo 0.00 5.67 4.29; Mo 0.00 -4.71 5.33; Mo 2.22 -4.17 -5.46; Mo -2.22 -4.17 -5.46; Mo 2.23 -0.26 6.89; Mo -2.23 -0.26 6.89; Mo 0.00 -5.66 -4.94; Mo 0.00 1.24 7.44; Mo 2.22 4.01 -6.00; Mo -2.22 4.01 -6.00; Mo 4.45 -1.73 6.37; Mo -4.46 -1.73 6.37; Mo 2.23 1.78 -7.56; Mo -2.23 1.78 -7.56; Mo 4.45 0.29 -7.03; Mo -4.45 0.29 -7.03; Mo 0.00 5.49 -6.51; Mo 2.23 2.72 7.94; Mo -2.23 2.72 7.94; Mo 0.00 3.26 -8.10; Mo 4.45 1.25 7.43; Mo -4.46 1.25 7.43; Mo 0.00 -1.94 -8.61; Mo 0.00 -3.96 7.94; Mo 0.00 -4.91 -7.56; Mo 0.00 -0.99 8.99; Mo 2.23 -3.42 -8.09; Mo -2.23 -3.42 -8.09; Mo 2.23 -2.48 8.51; Mo -2.23 -2.48 8.51; Mo -2.23 -0.46 -9.14; Mo 2.23 -0.46 -9.14; Mo 0.00 6.43 6.89; Mo 0.00 4.21 8.51; Mo 2.23 0.44 9.40; Mo -2.23 0.44 9.40; Mo 0.00 1.03 -9.65; Mo 4.46 -1.94 -8.61; Mo -4.46 -1.94 -8.61; Mo 4.45 -0.99 8.99; Mo -4.46 -0.99 8.99; Mo 0.00 2.06 10.11; Mo 4.45 1.03 -9.65; Mo -4.46 1.03 -9.65; Mo 2.23 2.53 -10.16; Mo -2.23 2.53 -10.16; Mo 0.00 -3.15 10.41; Mo 0.00 -4.15 -10.16; Mo 0.00 6.23 -9.14; Mo 2.23 3.53 10.41; Mo -2.23 3.53 10.41; Mo 4.46 2.06 10.11; Mo -4.46 2.06 10.11; Mo 2.23 -2.68 -10.72; Mo -2.23 -2.68 -10.72; Mo 0.00 -6.24 9.40; Mo 0.00 -1.20 -11.27; Mo 0.00 4.00 -10.72; Mo 0.00 -0.45 11.75; Mo 2.23 0.24 -11.68; Mo -2.23 0.24 -11.68; Mo 2.23 1.06 11.72; Mo -2.23 1.06 11.72; Mo 4.46 -1.20 -11.27; Mo -4.46 -1.20 -11.27; Mo 0.00 1.81 -12.24; Mo 2.23 -1.97 12.17; Mo -2.23 -1.97 12.17; Mo 4.46 -0.45 11.75; Mo -4.46 -0.45 11.75; Mo 0.00 -5.62 11.72; Mo 0.00 4.72 12.17; Mo 4.46 1.80 -12.24; Mo -4.46 1.80 -12.24; Mo 0.00 -3.37 -12.73; Mo 0.00 -6.44 -11.68; Mo 2.23 3.31 -12.73; Mo -2.23 3.31 -12.73"}, "run_times": ["relaxations with the learned potential PET-MAD, which propose the guest's sites, 3 runs (128 to 144 atoms): 80 to 320 s each on 16 vCPUs (AMD EPYC).", "r²SCAN relaxation, 3 runs (128 to 129 atoms): 215 to 326 s each on 8 vCPUs (AMD EPYC).", "r²SCAN relaxation, in which at least one calculation stopped for want of memory: 594 s on 8 vCPUs (AMD EPYC).", "r²SCAN relaxation, 9 runs (129 to 145 atoms): 245 to 759 s each on 16 vCPUs (AMD EPYC, Intel Xeon).", "r²SCAN single point, with a search for lower electronic states, in the DFT code, 11 runs (128 to 145 atoms): 343 to 2,242 s each on 16 vCPUs (AMD EPYC, Intel Xeon).", "PBEsol stresses of the perfect crystal, for its lattice, in the DFT code (1 atoms): 5 s on 16 vCPUs (AMD EPYC).", "PBEsol single point, with a search for lower electronic states, in the DFT code, 7 runs (128 to 145 atoms): 28 to 44 s each on one H200.", "RPBE stresses of the perfect crystal, for its lattice, in the DFT code (1 atoms): 4 s on 16 vCPUs (AMD EPYC).", "RPBE single point, with a search for lower electronic states, in the DFT code, 7 runs (128 to 145 atoms): 18 to 44 s each on one H200.", "r²SCAN relaxation, 9 runs (144 to 145 atoms): 14 to 22 s each on one H200.", "r²SCAN relaxation (143 atoms): 20 s on one H100.", "r²SCAN single point, with a search for lower electronic states, in the DFT code, 4 runs (144 to 145 atoms): 77 to 91 s each on one H200."]}